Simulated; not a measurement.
{"formula": "Ra2LuO3Cl", "space_group": "P4/nmm", "property": "band gap", "method": {"name": "HSE06, without phonons or spin–orbit coupling, but for the values that name the coupling", "program": "dft", "known_error": "In our tests on crystals other than halides to which it gave 4 to 6 eV, HSE06 missed 14 measured band gaps by 0.4 eV on average, nearly always too narrow, and 28 edges of absorption by as much, either way."}, "notes": ["The change that spin–orbit coupling makes to the gap is from HSE06 made self-consistent with it.", "The remaining notes are on the crystal's structure and ground state.", "Nearly all the compounds of Ra from which the hull is built are copies of like elements' compounds, so a missing competing phase is likelier than usual."], "values": {"band_gap_eV": 4.89, "gap_type": "direct", "valence_top_at": "Γ", "conduction_bottom_at": "Γ", "least_direct_gap_eV": 4.89, "band_gap_with_spin_orbit_eV": 4.82, "least_direct_gap_with_spin_orbit_eV": 4.82}, "structure": {"origin_choice": 2, "cell": {"a": 4.387, "c": 15.301}, "sites": [["Ra", "2c", 0.25, 0.25, 0.0955], ["Ra", "2c", 0.25, 0.25, 0.3522], ["Lu", "2c", 0.25, 0.25, 0.784], ["O", "2c", 0.25, 0.25, 0.9201], ["O", "4f", 0.75, 0.25, 0.237], ["Cl", "2c", 0.25, 0.25, 0.5775]], "relaxed_in": "r²SCAN", "starting_structure": "a guess, made by putting other elements into a known structure and scaling its cell"}, "ground_state": {"method": "r²SCAN", "program": "dft", "energy_above_hull_meV_per_atom": 0, "band_gap_eV": 3.79, "band_gap_with_spin_orbit_eV": 3.62, "magnetic_order": "none"}, "notes_on_the_results": {"notes": ["The valence bands are as high at Z, to within 0.01 eV."]}, "run_times": {"this_property": ["HSE06 single point with band energies, 2 runs (14 atoms): 18 s (16 k-points, bands at 1 k-point) and 32 s (18 k-points, bands at 3 k-points) on 16 vCPUs (Intel Xeon).", "HSE06+SOC single point with band energies (14 atoms, 16 k-points, bands at 1 k-point): 11 min on 32 vCPUs (Intel Xeon).", "Together these used 6.2 vCPU-hours."]}}